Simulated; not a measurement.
{"property": "segregation of a dopant, solute or vacancy to a planar fault", "host": "AlP", "host_structure": "zinc-blende", "fault": "intrinsic stacking fault on (1 1 1)", "guest": "C on a site of P, at a charge of −1", "series": ["Guests on sites of P at the intrinsic stacking fault on (1 1 1) in zinc-blende AlP"], "definition": "A segregation energy is that of the cell with the guest at a site, less that with it at the reference, 12.2 Å from the fault's middle. A negative one means that the fault binds the guest. The cell has a uniform background of opposite charge, and no free carriers. The record is for this charge alone, which needn't be the stable one. The fault is polar: in r²SCAN an electron's potential energy steps by +0.069 eV across it, as the height rises towards the cation face. So a negative guest lies 0.069 eV higher anywhere above the fault, until free carriers screen the step. Its energies are shifted to count from the crystal on the other side, with the repeated cell's own field taken out. Every method takes r²SCAN's step, so they agree more than they otherwise would. ", "method": "r²SCAN in VASP 6.6.1, with plane waves and PAW, in a fixed periodic cell of 192 sites, in which the faults lie 25 Å apart and the guest 13.4 Å from its images. The learned potential PET-MAD, which knows no charge, relaxed 24 starts, with the guest or its neighbours pushed off each site. r²SCAN relaxed every atom, from each ideal site, shaken and without symmetry. It took the PAW files P, Al and C, and our own optimiser moved the atoms. Any Bader charges are critic2's, on VASP's grid, and any moments are within the PAW spheres. The plane waves had a cutoff of 500 eV, with Gaussian smearing of 0.01 eV, and energies are taken to zero width. The k-mesh was 2×2×1, shifted off Γ. Each final structure was run with and without spin, unless it had closed shells and a gap of over 0.4 eV, and the lower state kept. HSE06 and PBEsol repeated the main sites as single points on r²SCAN's structures, at 500 and 500 eV. The structures were scaled by 1.000 for PBEsol, which brings the pure host to that functional's own volume. HSE06 began from r²SCAN's spin, at the one k-point (¼, ¼, ¼) and with a coarser grid for the orbitals, and its energies add r²SCAN's change from those to its own mesh and grid. There is no spin–orbit coupling, and no vibration or temperature. Neighbours are listed out to 2.89 Å, or to 1.22 times the nearest one's distance if that is more. The clean fault's and the perfect crystal's values are from smaller cells, with their own meshes and cutoffs. VASP's warning BRMIX is harmless where it comes from starting a charged cell with neutral atoms' densities.", "known_errors": "No segregation energy has been checked against a measurement. Wider or longer cells moved ten guests' energies by 0.003 eV (3%) on average, and at most by 0.019. A search with about three times the starts, and harder shakes, changed one of 32 cases drawn at random by over 0.01 eV: an interstitial H, by 0.08. None of those guests had a lone pair. Any checks and tests that are quoted were made in another program, our DFT code, on like cells. On 33 cases in semiconductors, the two programs' segregation energies differed on average by 0.005 eV (2%) in r²SCAN and 0.004 (2%) in HSE06, and at most by 0.04 of 1.5 eV.", "segregation_energy_on_the_site_nearest_the_fault's_middle_eV": {"r2SCAN": 0.038, "HSE06": 0.029, "PBEsol": 0.03}, "agreement": "The methods agree on the sign. They span 0.009, or 28% of their mean size.", "lowest_site_near_the_fault": {"height_ang": -3.57, "segregation_energy_eV": {"r2SCAN": 0.016, "HSE06": 0.011, "PBEsol": 0.013}}, "sites": [{"height_ang": -0.4, "segregation_energy_eV": {"r2SCAN": 0.038, "HSE06": 0.029, "PBEsol": 0.03}, "r2SCAN": {"without_the_guest": {"stacking": "hexagonal", "neighbours_ang": "3 Al at 2.371, 1 Al at 2.377"}, "neighbours_ang": "4 Al at 2.006", "move_off_the_site_ang": 0.0, "bader_charge_e": -2.8, "gap_on_a_mesh_that_misses_the_band_edges_eV": 2.07}}, {"height_ang": 2.77, "segregation_energy_eV": {"r2SCAN": 0.052, "HSE06": 0.047, "PBEsol": 0.046}, "r2SCAN": {"without_the_guest": {"stacking": "hexagonal", "neighbours_ang": "3 Al at 2.369, 1 Al at 2.377"}, "neighbours_ang": "4 Al at 2.003", "move_off_the_site_ang": 0.0, "bader_charge_e": -2.8, "gap_on_a_mesh_that_misses_the_band_edges_eV": 2.07}}, {"height_ang": -3.57, "segregation_energy_eV": {"r2SCAN": 0.016, "HSE06": 0.011, "PBEsol": 0.013}, "r2SCAN": {"without_the_guest": {"stacking": "cubic", "neighbours_ang": "4 Al at 2.371"}, "neighbours_ang": "4 Al at 2.006", "move_off_the_site_ang": 0.01, "bader_charge_e": -2.8, "gap_on_a_mesh_that_misses_the_band_edges_eV": 2.12}}, {"height_ang": 5.93, "segregation_energy_eV": {"r2SCAN": 0.063}, "r2SCAN": {"without_the_guest": {"stacking": "cubic", "neighbours_ang": "4 Al at 2.369"}, "neighbours_ang": "4 Al at 2.004", "move_off_the_site_ang": 0.0, "bader_charge_e": -2.8, "gap_on_a_mesh_that_misses_the_band_edges_eV": 2.11}}, {"height_ang": -9.89, "segregation_energy_eV": {"r2SCAN": 0.001}, "r2SCAN": {"without_the_guest": {"stacking": "cubic", "neighbours_ang": "4 Al at 2.369"}, "neighbours_ang": "4 Al at 2.005", "move_off_the_site_ang": 0.0, "bader_charge_e": -2.8, "gap_on_a_mesh_that_misses_the_band_edges_eV": 2.22}}, {"height_ang": 12.25, "role": "the reference", "stands_at_eV": 0.069, "r2SCAN": {"without_the_guest": {"stacking": "cubic", "neighbours_ang": "4 Al at 2.369"}, "neighbours_ang": "4 Al at 2.005", "move_off_the_site_ang": 0.0, "bader_charge_e": -2.8, "gap_on_a_mesh_that_misses_the_band_edges_eV": 2.21}}], "clean_fault_r2SCAN": {"energy_mJ_per_m2": 22.9, "expansion_along_the_normal_ang": 0.022, "volume_for_each_site_ang3": 20.5}, "perfect_crystal_r2SCAN": {"space_group": "F-43m (216)", "unstrained_cell_to_which_the_indices_refer": {"a_ang": 5.472, "b_ang": 5.472, "c_ang": 5.472, "alpha": 90.0, "beta": 90.0, "gamma": 90.0}, "bulk_modulus_at_fixed_shape_and_sites_GPa": 91, "unstrained_gap_on_its_own_denser_mesh_eV": 1.92}, "structures_r2SCAN": {"about": "The atoms are those nearest the guest, in Å from it, with z along the fault's normal.", "cell_ang": [[11.608, -6.702, 0.0], [0.0, 13.404, 0.0], [0.0, 0.0, 25.297]], "at_a_height_of_-0.4_ang": ["C 0.000 0.000 0.000", "Al 1.638 0.946 0.666", "Al 0.000 -1.892 0.666", "Al -1.638 0.946 0.666", "Al 0.000 0.000 -2.007", "P 1.902 3.276 0.009", "P 3.788 0.009 0.008", "P -1.902 3.276 0.008", "P 1.898 1.096 3.091", "P -1.887 -3.285 0.008", "P 0.000 -2.192 3.091", "P 1.887 -3.285 0.008", "P -3.789 0.009 0.008", "P -1.899 1.096 3.091", "P 1.883 1.087 -3.104", "P 0.000 -2.175 -3.104", "P -1.884 1.087 -3.104", "Al 0.000 0.000 3.965"], "at_the_reference": ["C 0.000 0.000 0.000", "Al 0.000 0.000 -2.003", "Al -1.639 -0.945 0.664", "Al -0.001 1.892 0.665", "Al 1.639 -0.946 0.664", "P 1.882 1.087 -3.092", "P 0.000 -2.173 -3.093", "P -1.882 1.087 -3.093", "P -1.904 -1.098 3.077", "P 1.902 -1.098 3.078", "P 0.000 2.197 3.078", "P 1.885 3.287 0.013", "P 3.789 -0.010 0.012", "P -1.904 -3.275 0.012", "P 1.903 -3.276 0.012", "P -1.886 3.287 0.012", "P -3.790 -0.010 0.012"]}, "run_times": ["r²SCAN relaxation of the perfect crystal, in VASP (2 atoms): 87 s on 16 vCPUs (Intel Xeon).", "r²SCAN relaxation of a fault, with single points of it and of the perfect crystal, in VASP, 2 runs (16 to 28 atoms): 332 to 987 s each on 32 vCPUs (AMD EPYC, Intel Xeon).", "a search of a guest's sites and forms on the learned potential PET-MAD (192 atoms): 128 s on 16 vCPUs (Intel Xeon).", "r²SCAN runs of the wide cell without a guest, in VASP, 2 runs (192 atoms): 733 to 2,170 s each on 32 vCPUs (AMD EPYC).", "r²SCAN relaxation and single point of a guest at one site, in VASP, 6 runs (192 atoms): 2,583 to 5,353 s each on 32 vCPUs (AMD EPYC, Intel Xeon).", "HSE06 single points on r²SCAN's structures, in VASP, 4 runs (192 atoms): 2,013 to 3,116 s each on 32 vCPUs (AMD EPYC).", "PBEsol search for the perfect crystal's volume, in VASP (2 atoms): 7 s on 16 vCPUs (Intel Xeon).", "PBEsol single points on r²SCAN's structures, in VASP, 4 runs (192 atoms): 369 to 510 s each on 32 vCPUs (AMD EPYC)."]}